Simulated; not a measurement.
{"reaction": "WO2Cl2 + Zn(C2H5)2 → WO2(C2H5)Cl + Zn(C2H5)Cl", "what": "Exchange of ligands in the gas: Cl on W changes places with C2H5 on the Zn of Zn(C2H5)2.", "about": "One reaction of two uncharged molecules in the gas. The first is a precursor for atomic layer or chemical vapour deposition, a fragment of one or the product of its earlier exchanges, and the other a co-reactant, etchant, by-product or radical that it may meet. Such reactions run where doses overlap, and are only analogues of those on a surface. The reaction was listed by rule, so the same pair may react faster in another way, and its molecules may never have been made. Each is taken as a monomer, though some, such as BH3 and many of Al's, dimerise. Formulas show which atoms are joined, and no multiple bonds.", "method": {"program": "PySCF 2.15.1, in Gaussian basis sets with density fitting. Elements beyond Kr have scalar-relativistic core potentials, and lighter ones no relativity.", "search": "The learned potential OrbMol-v2 searched each molecule's shapes, conformers and spins. It sought the path from random guesses with the bonds half made, and by drawing the free molecules together, and followed each saddle down on both sides. Isomers of one complex are taken to interconvert freely.", "structures": "The lowest few forms of each molecule and the lowest path's saddles were relaxed in ωB97X-D3(BJ), in def2-TZVP with def2-SVP on C and H. So were that path's intermediates, and the reactants' complex and the deepest one where the potential binds them by over 34 kJ/mol, in one whole spin. That functional also gave the harmonic vibrations (by finite differences), the dipoles, the Mayer bond orders and the Hirshfeld charges, whose free atoms are spherical, spin-restricted Hartree–Fock ones.", "energies": "Single points on those structures in def2-TZVPD, with no counterpoise correction. ωB97M-V is the main method, and each molecule has the spin that is lowest in it. Open shells are unrestricted, and so is a singlet saddle, pair's complex or molecule with a partly filled d shell, where ωB97X-D3(BJ) finds that lower. Those states were tested for stability only in that functional, from which the others start. The d⁰ molecules of Cr, Ru and Os were tested too, unless a doubt says otherwise, but are taken as open shells only where all four functionals prefer that by 8 kJ/mol or more, since exact exchange favours it. Other singlet molecules are restricted and untested. r²SCAN has no exact exchange, and usually puts barriers too low. Spin–orbit coupling is left out, but for the levels of free O, OH and halogen atoms, which are from separate first-order PBE0 runs in our DFT code.", "CCSD(T)": "On restricted Hartree–Fock orbitals with a frozen core, in def2-TZVPP, plus MP2's change on going to def2-QZVPP. It isn't extrapolated to a complete basis. Transition metals' outer s and p shells, and the d shells of Ga to Br and In to I, are correlated in these valence bases with no counterpoise correction, which overbinds their saddles and complexes (by up to 26 kJ/mol, or 39%, in a few tests in MP2).", "thermal_terms": "Ideal gases at 1 bar, of rigid rotors with unscaled harmonic vibrations, each in one conformer. The entropy of modes under about 100 cm⁻¹ is damped by Grimme's formula. All the methods share these terms.", "rates": "Transition-state theory from the free reactants over each saddle, with Eckart's tunnelling. That is in series with their meeting, as hard spheres 5 Å across, and with the products' parting, by detailed balance with such a meeting (or for a single product, with its falling apart at kT/h). They're forward rates, in the limit of high pressure, with any complex in a steady state. An error of 10 kJ/mol changes one eightfold at 300 °C. The shared entropies' error can be tenfold too, and isn't in the spread."}, "known_errors": ["Against measurements on small molecules, ωB97M-V missed three of our five marks. Its reaction enthalpies are off by 7 kJ/mol on average (8%) in 27 cases with no transition metal, which passed, and by 20 (24%) in 14 with one, which missed. Its 16 rates of abstraction are off threefold on average, which passed. Its 12 other rates are off twentyfold, and their changes between like cases by 106%, which missed. The worst are its only two of transition metals: Ti(NMe2)4 with NH3 is ten million times too slow, for no known reason, and Fe(CO)4 with H2, which changes spin, 20,000 times too fast. Its 20 activation energies are off by 7 kJ/mol (42%), which missed. In that order CCSD(T), which lacks that Ti case, is off by 6%, 16%, elevenfold, eightfold and 21%. Four more cases have no calculated rate. Nearly all the rates are of silanes and germanes, and none is of Mo, W, Ru, Rh or Ir, nor of an exchange between centres, a silylation, an addition to an oxo or a transfer of O.", "In 47 random cases with a rate, most of them small, a separate search from other random starts gave one over ten times higher in 1 (2%), by 300,000 times, and over ten times lower in 2.", "DFT refines only the potential's lowest saddle for a stage, unless that fails. "], "molecules": {"WO2Cl2": {"spin": "singlet", "reacting_bonds": ["W–Cl 2.25 Å, order 1.09"], "charges_e": ["W +0.78"], "dipole_D": 1.84, "symmetry_number": 2}, "Zn(C2H5)2": {"spin": "singlet", "reacting_bonds": ["Zn–C 1.96 Å, order 0.97"], "charges_e": ["Zn +0.48"], "dipole_D": 0.13, "symmetry_number": 2}, "WO2(C2H5)Cl": {"spin": "singlet", "reacting_bonds": ["W–C 2.10 Å, order 1.02"], "charges_e": ["W +0.78"], "dipole_D": 3.32, "symmetry_number": 1}, "Zn(C2H5)Cl": {"spin": "singlet", "reacting_bonds": ["Zn–Cl 2.11 Å, order 1.02"], "charges_e": ["Zn +0.50"], "dipole_D": 2.61, "symmetry_number": 1}}, "reaction_enthalpy_at_298_K_kJ_mol": {"ωB97M-V": -56.1, "PW6B95-D3(BJ)": -53.8, "PBE0-D3(BJ)": -54.6, "r²SCAN-D4": -48.9, "CCSD(T)": -51.5, "range": "7.2 kJ/mol, 14% of their mean size", "signs": "agree"}, "of_which_zero_point_kJ_mol": 1.0, "reaction_entropy_at_298_K_J_mol_K": 5.1, "ωB97M-V_reaction_free_energy_at_1_bar_kJ_mol": {"100 °C": -58.1, "200 °C": -58.6, "300 °C": -59.2, "400 °C": -59.9}, "paths": [{"whole_spin": "singlet", "tries": 176, "path": "The lowest found. A lower one may exist.", "stages": [{"saddle_between": "the reactants' complex and the products' complex, by descents in DFT", "imaginary_mode_cm-1": "92i", "enthalpy_over_the_free_reactants_at_298_K_kJ_mol": {"ωB97M-V": -2.6, "PW6B95-D3(BJ)": -8.7, "PBE0-D3(BJ)": -3.1, "r²SCAN-D4": -7.2, "range": "6.1 kJ/mol, of values near zero", "signs": "agree"}, "of_which_zero_point_kJ_mol": 3.2, "entropy_at_298_K_J_mol_K": -186.8, "parting": ["W–Cl 2.28 Å, order 1.05", "Zn–C 1.98 Å, order 0.87"], "forming": ["W–C 3.09 Å, order 0.14", "Zn–Cl 3.09 Å, order 0.04"], "charge_on_the_first_reactants_atoms_e": 0.0, "structure_Å": "W 0.00 0.00 0.00; Cl 1.22 -1.57 -1.04; Cl -1.88 -1.17 0.55; O -0.18 1.25 -1.14; O 0.98 0.54 1.26; Zn -2.49 1.76 -0.22; C -3.57 1.58 -1.84; H -3.54 2.54 -2.39; H -4.63 1.44 -1.55; C -3.12 0.43 -2.75; H -2.08 0.57 -3.08; H -3.18 -0.54 -2.24; H -3.74 0.36 -3.66; C -1.65 2.11 1.54; H -1.19 1.30 2.13; H -2.58 2.33 2.11; C -0.73 3.35 1.54; H 0.20 3.15 1.00; H -0.46 3.66 2.56; H -1.21 4.21 1.05"}], "lowest_complexes_found": [{"what": "the products' complex", "enthalpy_over_the_free_reactants_at_298_K_kJ_mol": {"ωB97M-V": -114.6, "PW6B95-D3(BJ)": -113.7, "PBE0-D3(BJ)": -111.2, "r²SCAN-D4": -109.3, "range": "5.3 kJ/mol, 5% of their mean size", "signs": "agree"}, "entropy_at_298_K_J_mol_K": -175.3, "parting": ["W–Cl 2.70 Å, order 0.39", "Zn–C 4.06 Å, order 0.00"], "forming": ["W–C 2.11 Å, order 1.03", "Zn–Cl 2.29 Å, order 0.62"], "other_bonds_between_the_two": ["O–Zn 2.03 Å, order 0.40"], "charge_on_the_first_reactants_atoms_e": -0.28}, {"what": "the reactants' complex", "enthalpy_over_the_free_reactants_at_298_K_kJ_mol": {"ωB97M-V": -22.5, "PW6B95-D3(BJ)": -25.5, "PBE0-D3(BJ)": -20.2, "r²SCAN-D4": -23.4, "range": "5.3 kJ/mol, 23% of their mean size", "signs": "agree"}, "entropy_at_298_K_J_mol_K": -168.9, "parting": ["W–Cl 2.24 Å, order 1.13", "Zn–C 1.97 Å, order 0.95"], "forming": ["W–C 3.71 Å, order 0.03", "Zn–Cl 4.70 Å, order 0.00"], "charge_on_the_first_reactants_atoms_e": 0.08}]}], "rates": {"°C": [100, 200, 300, 400], "log10_rate_constant_cm3_per_molecule_and_s": {"ωB97M-V": [-15.9, -15.9, -15.9, -15.9], "PW6B95-D3(BJ)": [-15.1, -15.2, -15.3, -15.4], "PBE0-D3(BJ)": [-15.8, -15.9, -15.8, -15.8], "r²SCAN-D4": [-15.3, -15.4, -15.5, -15.5], "range": [0.8, 0.7, 0.6, 0.5]}, "ωB97M-V_log10_chance_per_collision": [-6.3, -6.3, -6.4, -6.4], "ωB97M-V_limited_at_300_°C_by": "a saddle", "ωB97M-V_tunnelling_factor_at_the_highest_saddle": [1.0, 1.0, 1.0, 1.0]}, "doubts": ["Some of these results are doubtful; see the notes after them."], "notes_on_the_results": {"doubts": ["Its highest saddle lies below the free reactants in electronic energy, where transition-state theory overstates the rate. No barrier was sought on the way into the complex before it."]}, "run_times": ["search over shapes, conformers and spins, with the learned potential OrbMol-v2, 4 runs (5 to 15 atoms): 15 to 37 s each on 4 vCPUs (AMD EPYC, Intel Xeon).", "ωB97X-D3(BJ) relaxations and vibrations, and single points in four functionals, in PySCF, 3 runs (5 to 15 atoms): 180 to 578 s each on 8 vCPUs (AMD EPYC).", "ωB97X-D3(BJ) relaxations and vibrations, and single points in four functionals, in PySCF (9 atoms): 205 s on 4 vCPUs (AMD EPYC).", "search for a reaction's path, with the learned potential OrbMol-v2, 2 runs (20 atoms): 480 to 807 s each on 16 vCPUs (AMD EPYC, Intel Xeon).", "ωB97X-D3(BJ) saddle search and vibrations, and single points in four functionals, in PySCF (20 atoms): 3,904 s on 16 vCPUs (AMD EPYC).", "ωB97X-D3(BJ) relaxation of a complex, its vibrations, and single points in four functionals, in PySCF, 2 runs (20 atoms): 2,000 to 2,095 s each on 16 vCPUs (AMD EPYC, Intel Xeon).", "CCSD(T) in a triple-zeta basis, and MP2 in that and a quadruple-zeta one, in PySCF, 2 runs (5 to 9 atoms): 248 to 350 s each on 8 vCPUs (AMD EPYC).", "CCSD(T) in a triple-zeta basis, and MP2 in that and a quadruple-zeta one, in PySCF, 2 runs (11 to 15 atoms): 927 to 1,568 s each on 16 vCPUs (AMD EPYC)."]}